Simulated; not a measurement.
{"formula": "Fr5Pt3N3", "space_group": "P-62m", "property": "plasma frequency and Fermi velocity", "method": {"name": "r²SCAN+rVV10", "program": "The DFT code and BoltzTraP2 26.3.1", "known_error": "In our tests on 28 metals, its plasma frequencies missed the measured ones by 13% in the median and were mostly too high, most of all in the magnets Fe and FeSn, at 1.7 and 2.6 times the measured."}, "notes": ["BoltzTraP2 interpolated the bands from 156 irreducible k-points. The sums over the Fermi surface are at 300 K, without spin–orbit coupling. The plasma frequency is Drude's, unscreened. All electrons are taken to have one mean free path λ, which isn't calculated. Correlations that make electrons heavier are left out.", "The remaining notes are on the crystal's structure and ground state.", "Nearly all the compounds of Fr from which the hull is built are copies of like elements' compounds, so a missing competing phase is likelier than usual."], "caution": "Some of these results are doubtful; see the notes after them.", "structure": {"cell": {"a": 10.167, "c": 3.762}, "sites": [["Fr", "2c", "1/3", "2/3", 0], ["Fr", "3f", 0.2609, 0, 0], ["Pt", "3g", 0.6328, 0, 0.5], ["N", "3f", 0.6323, 0, 0]], "relaxed_in": "r²SCAN+rVV10", "starting_structure": "a guess, made by putting other elements into another crystal's structure, with its cell estimated from like compounds, by learned potentials and a fit to DFT's volumes"}, "values": {"plasma_frequency_eV": 3.61, "rms_fermi_velocity_1e5_m_per_s": 7.31, "resistivity_times_mean_free_path_1e-16_ohm_m2": 28.5, "lowest_plasma_frequency_eV": 0.25, "highest_plasma_frequency_eV": 6.24, "resistivity_times_mean_free_path_along_best_axis_1e-16_ohm_m2": 9.58, "resistivity_times_mean_free_path_along_worst_axis_1e-16_ohm_m2": null}, "ground_state": {"method": "r²SCAN+rVV10", "program": "dft", "energy_above_hull_meV_per_atom": 0, "magnetic_order": "none"}, "notes_on_the_results": {"notes": ["The plasma frequency is 0.25 eV in the ab plane and 6.24 along c, with a root mean square of 3.61. On their own k-mesh, these sums have 0.29 states per eV and atom at the Fermi level.", "The resistivity times λ is 2900 × 10⁻¹⁶ Ω m² in the ab plane and 9.58 along c, with a harmonic mean of 28.5. A product of over 999 isn't given as a value, since it is only rough, and the k-mesh's noise can make it far too low.", "Its free electrons move almost only along one direction. Such a metal often opens a gap by a Peierls distortion, which needs a larger cell or less symmetry than the relaxation allows."]}, "run_times": {"this_property": ["r²SCAN+rVV10 single point with band energies, 5 runs (11 atoms, 176 k-points): from 34 s (bands at 35 k-points) to 1.8 min (bands at 320 k-points) on 16 vCPUs, summing to 5.0 min.", "BoltzTraP2, band interpolation and Boltzmann transport, 3 runs (11 atoms, 7 bands): from 2 s (80 irreducible k-points) to 3 s (156 irreducible k-points) on 4 vCPUs (Intel Xeon), summing to 8 s.", "Together these used 81 vCPU-minutes."]}}